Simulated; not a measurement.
{"formula": "GdAuSi", "space_group": "P6_3/mmc", "property": "magnetic ground state among collinear orders", "method": {"name": "r²SCAN", "program": "dft", "known_error": "On compounds whose moments are Gd's in our tests, it told rightly whether a magnet has a net moment or is an antiferromagnet in 74 of 88, and gave a net moment to 14 of the 68 antiferromagnets. Its competing phases and elements may have used any of our builds. Put on one zero, their energies agreed within 0.13 meV per atom in nine of ten, but about one magnetic run in fifty ended in another state."}, "notes": ["The moments are spins alone, and a site's is that within a sphere whose radius is about 0.4 of its atom's shortest bond.", "The values with spin–orbit coupling rest on a further run, with no atom moved and the spins started along c. All the others leave it out.", "The polarisation is averaged over about 0.1 eV.", "r²SCAN can choose the wrong magnetic order in a metal."], "caution": "Some of these results are doubtful; see the notes after them.", "structure": {"cell": {"a": 4.254, "c": 8.121}, "sites": [["Gd", "2a", 0, 0, 0], ["Au", "2c", "1/3", "2/3", 0.25], ["Si", "2d", "1/3", "2/3", 0.75]], "relaxed_in": "r²SCAN", "starting_structure": "a guess, made by putting other elements into another crystal's structure, and relaxing or resizing it with learned potentials"}, "values": {"magnetic_order": "ferromagnetic", "kind_of_order_is_decided_in_this_method": true, "net_moment_μB_per_formula_unit": 7.25, "magnetisation_T": 1.33, "site_moments_μB": {"Gd": 7.12, "Si": -0.05}, "spin_polarisation_at_fermi_level_percent": 47, "with_spin_orbit": {"sizes_of_spin_moments_μB": {"Gd": 7.1}, "net_spin_moment_μB_per_formula_unit": 7.23}, "without_it_on_the_same_k_points": {"sizes_of_spin_moments_μB": {"Gd": 7.13}, "net_spin_moment_μB_per_formula_unit": 7.27}, "list_of_orders": [{"order": "parallel spins", "energy_meV_per_magnetic_atom": 0}, {"order": "spins opposed in none of the Gd–Gd pairs at 4.04 Å, 1/3 at 4.26 Å and 2/3 at 7.38 Å", "energy_meV_per_magnetic_atom": 11.7}, {"order": "spins opposed in half of the Gd–Gd pairs at 4.04 Å, 2/3 at 4.26 Å and 2/3 at 7.38 Å", "energy_meV_per_magnetic_atom": 14.0}, {"order": "spins opposed in none of the Gd–Gd pairs at 4.04 Å, 2/3 at 4.26 Å and 2/3 at 7.38 Å", "energy_meV_per_magnetic_atom": 14.3}, {"order": "spins opposed in all of the Gd–Gd pairs at 4.04 Å, 2/3 at 4.26 Å and 2/3 at 7.38 Å", "energy_meV_per_magnetic_atom": 15.2}]}, "ground_state": {"method": "r²SCAN", "program": "dft", "energy_above_hull_meV_per_atom": 0}, "notes_on_the_results": {"notes": ["By their coarse meshes of k-points, the list's energies can be several meV off.", "This is the lowest state found from eight collinear starts. The list's distances and energies, per Gd, are from rougher runs with fewer k-points, on the structure relaxed from parallel spins. With the two compared states relaxed and with the full k-points, the best other state of short period (spins opposed in none of the pairs at 4.04 Å, 2/3 at 4.26 Å and 2/3 at 7.38 Å) lies 13.8 meV per Gd higher. An order that turns over less often, as with two layers up and two down, or unevenly, as with one spin in four, lies closer to parallel spins, at +12.2 meV per Gd with the full k-points, but isn't counted as the best other state. The list leaves out further states, from +14.3 up."]}}